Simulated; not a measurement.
{"reaction": "SiH2Cl2 + AlI3 → SiHCl2I + AlHI2", "what": "Exchange of ligands in the gas: H on Si changes places with I on the Al of AlI3.", "about": "One reaction of two uncharged molecules in the gas. The first is a precursor for atomic layer or chemical vapour deposition, a fragment of one or the product of its earlier exchanges, and the other a co-reactant, etchant, by-product or radical that it may meet. Such reactions run where doses overlap, and are only analogues of those on a surface. The reaction was listed by rule, so the same pair may react faster in another way, and its molecules may never have been made. Each is taken as a monomer, though some, such as BH3 and many of Al's, dimerise. Formulas show which atoms are joined, and no multiple bonds.", "method": {"program": "PySCF 2.15.1, in Gaussian basis sets with density fitting. Elements beyond Kr have scalar-relativistic core potentials, and lighter ones no relativity.", "search": "The learned potential OrbMol-v2 searched each molecule's shapes, conformers and spins. It sought the path from random guesses with the bonds half made, and by drawing the free molecules together, and followed each saddle down on both sides. Isomers of one complex are taken to interconvert freely.", "structures": "The lowest few forms of each molecule and the lowest path's saddles were relaxed in ωB97X-D3(BJ), in def2-TZVP with def2-SVP on C and H. So were that path's intermediates, and the reactants' complex and the deepest one where the potential binds them by over 34 kJ/mol, in one whole spin. That functional also gave the harmonic vibrations (by finite differences), the dipoles, the Mayer bond orders and the Hirshfeld charges, whose free atoms are spherical, spin-restricted Hartree–Fock ones.", "energies": "Single points on those structures in def2-TZVPD, with no counterpoise correction. ωB97M-V is the main method, and each molecule has the spin that is lowest in it. Open shells are unrestricted, and so is a singlet saddle, pair's complex or molecule with a partly filled d shell, where ωB97X-D3(BJ) finds that lower. Those states were tested for stability only in that functional, from which the others start. The d⁰ molecules of Cr, Ru and Os were tested too, unless a doubt says otherwise, but are taken as open shells only where all four functionals prefer that by 8 kJ/mol or more, since exact exchange favours it. Other singlet molecules are restricted and untested. r²SCAN has no exact exchange, and usually puts barriers too low. Spin–orbit coupling is left out, but for the levels of free O, OH and halogen atoms, which are from separate first-order PBE0 runs in our DFT code.", "CCSD(T)": "On restricted Hartree–Fock orbitals with a frozen core, in def2-TZVPP, plus MP2's change on going to def2-QZVPP. It isn't extrapolated to a complete basis. Transition metals' outer s and p shells, and the d shells of Ga to Br and In to I, are correlated in these valence bases with no counterpoise correction, which overbinds their saddles and complexes (by up to 26 kJ/mol, or 39%, in a few tests in MP2).", "thermal_terms": "Ideal gases at 1 bar, of rigid rotors with unscaled harmonic vibrations, each in one conformer. The entropy of modes under about 100 cm⁻¹ is damped by Grimme's formula. All the methods share these terms.", "rates": "Transition-state theory from the free reactants over each saddle, with Eckart's tunnelling. That is in series with their meeting, as hard spheres 5 Å across, and with the products' parting, by detailed balance with such a meeting (or for a single product, with its falling apart at kT/h). They're forward rates, in the limit of high pressure, with any complex in a steady state. An error of 10 kJ/mol changes one eightfold at 300 °C. The shared entropies' error can be tenfold too, and isn't in the spread."}, "known_errors": ["Against measurements on small molecules, ωB97M-V missed three of our five marks. Its reaction enthalpies are off by 7 kJ/mol on average (8%) in 27 cases with no transition metal, which passed, and by 20 (24%) in 14 with one, which missed. Its 16 rates of abstraction are off threefold on average, which passed. Its 12 other rates are off twentyfold, and their changes between like cases by 106%, which missed. The worst are its only two of transition metals: Ti(NMe2)4 with NH3 is ten million times too slow, for no known reason, and Fe(CO)4 with H2, which changes spin, 20,000 times too fast. Its 20 activation energies are off by 7 kJ/mol (42%), which missed. In that order CCSD(T), which lacks that Ti case, is off by 6%, 16%, elevenfold, eightfold and 21%. Four more cases have no calculated rate. Nearly all the rates are of silanes and germanes, and none is of Mo, W, Ru, Rh or Ir, nor of an exchange between centres, a silylation, an addition to an oxo or a transfer of O.", "In 47 random cases with a rate, most of them small, a separate search from other random starts gave one over ten times higher in 1 (2%), by 300,000 times, and over ten times lower in 2.", "DFT refines only the potential's lowest saddle for a stage, unless that fails. "], "molecules": {"SiH2Cl2": {"spin": "singlet", "reacting_bonds": ["Si–H 1.47 Å, order 0.94"], "charges_e": ["Si +0.35"], "dipole_D": 1.23, "symmetry_number": 2}, "AlI3": {"spin": "singlet", "reacting_bonds": ["Al–I 2.43 Å, order 1.29"], "charges_e": ["Al +0.35"], "dipole_D": 0.01, "symmetry_number": 6}, "SiHCl2I": {"spin": "singlet", "reacting_bonds": ["Si–I 2.40 Å, order 1.21"], "charges_e": ["Si +0.30"], "dipole_D": 0.76, "symmetry_number": 1}, "AlHI2": {"spin": "singlet", "reacting_bonds": ["Al–H 1.57 Å, order 0.96"], "charges_e": ["Al +0.41"], "dipole_D": 0.61, "symmetry_number": 2}}, "reaction_enthalpy_at_298_K_kJ_mol": {"ωB97M-V": 62.3, "PW6B95-D3(BJ)": 64.6, "PBE0-D3(BJ)": 62.9, "r²SCAN-D4": 63.4, "CCSD(T)": 67.6, "range": "5.3 kJ/mol, 8% of their mean size", "signs": "agree"}, "of_which_zero_point_kJ_mol": -3.9, "reaction_entropy_at_298_K_J_mol_K": 16.1, "ωB97M-V_reaction_free_energy_at_1_bar_kJ_mol": {"100 °C": 55.9, "200 °C": 53.8, "300 °C": 51.4, "400 °C": 49.0}, "paths": [{"whole_spin": "singlet", "tries": 192, "path": "The lowest found. A lower one may exist.", "stages": [{"saddle_between": "the reactants' complex and the products' complex, by descents in DFT", "imaginary_mode_cm-1": "116i", "enthalpy_over_the_free_reactants_at_298_K_kJ_mol": {"ωB97M-V": 75.0, "PW6B95-D3(BJ)": 63.0, "PBE0-D3(BJ)": 58.4, "r²SCAN-D4": 68.5, "CCSD(T)": 78.5, "range": "20.1 kJ/mol, 29% of their mean size", "signs": "agree"}, "of_which_zero_point_kJ_mol": 1.3, "entropy_at_298_K_J_mol_K": -176.1, "parting": ["Si–H 1.93 Å, order 0.29", "Al–I 2.65 Å, order 0.59"], "forming": ["Si–I 2.52 Å, order 0.92", "Al–H 1.61 Å, order 0.65"], "other_bonds_between_the_two": ["Si–Al 3.06 Å, order 0.13"], "charge_on_the_first_reactants_atoms_e": -0.07, "structure_Å": "Cl 0.00 0.00 0.00; Si 0.64 1.71 0.89; H 1.88 1.62 -0.59; H -0.24 1.78 2.08; Cl 0.31 3.53 0.04; Al 3.45 1.48 -0.31; I 4.72 3.51 -0.77; I 2.76 1.51 2.25; I 4.33 -0.75 -0.82"}], "lowest_complexes_found": [{"what": "the reactants' complex", "enthalpy_over_the_free_reactants_at_298_K_kJ_mol": {"ωB97M-V": -36.0, "PW6B95-D3(BJ)": -38.5, "PBE0-D3(BJ)": -38.0, "r²SCAN-D4": -28.3, "range": "10.2 kJ/mol, 29% of their mean size", "signs": "agree"}, "entropy_at_298_K_J_mol_K": -154.4, "parting": ["Si–H 1.47 Å, order 0.94", "Al–I 2.47 Å, order 1.13"], "forming": ["Si–I 3.60 Å, order 0.09", "Al–H 3.30 Å, order 0.00"], "other_bonds_between_the_two": ["Cl–Al 2.44 Å, order 0.46"], "charge_on_the_first_reactants_atoms_e": 0.2}]}], "rates": {"°C": [100, 200, 300, 400], "log10_rate_constant_cm3_per_molecule_and_s": {"ωB97M-V": [-26.2, -24.0, -22.4, -21.4], "PW6B95-D3(BJ)": [-24.6, -22.6, -21.4, -20.4], "PBE0-D3(BJ)": [-23.9, -22.1, -20.9, -20.1], "r²SCAN-D4": [-25.3, -23.2, -21.9, -20.9], "CCSD(T)": [-26.7, -24.3, -22.8, -21.6], "range": [2.8, 2.2, 1.9, 1.5]}, "ωB97M-V_log10_chance_per_collision": [-16.6, -14.4, -12.9, -11.9], "ωB97M-V_limited_at_300_°C_by": "a saddle", "ωB97M-V_tunnelling_factor_at_the_highest_saddle": [1.0, 1.0, 1.0, 1.0]}, "run_times": ["search over shapes, conformers and spins, with the learned potential OrbMol-v2, 4 runs (4 to 5 atoms): 13 to 17 s each on 4 vCPUs (AMD EPYC, Intel Xeon).", "ωB97X-D3(BJ) relaxations and vibrations, and single points in four functionals, in PySCF, 2 runs (4 to 5 atoms): 66 to 134 s each on 4 vCPUs (AMD EPYC).", "ωB97X-D3(BJ) relaxations and vibrations, and single points in four functionals, in PySCF, 2 runs (4 to 5 atoms): 113 to 127 s each on 8 vCPUs (AMD EPYC).", "search for a reaction's path, with the learned potential OrbMol-v2, 2 runs (9 atoms): 149 to 362 s each on 16 vCPUs (AMD EPYC).", "ωB97X-D3(BJ) saddle search and vibrations, and single points in four functionals, in PySCF (9 atoms): 1,859 s on 16 vCPUs (AMD EPYC).", "ωB97X-D3(BJ) relaxation of a complex, its vibrations, and single points in four functionals, in PySCF (9 atoms): 656 s on 16 vCPUs (AMD EPYC).", "CCSD(T) in a triple-zeta basis, and MP2 in that and a quadruple-zeta one, in PySCF (9 atoms): 2,659 s on 32 vCPUs (AMD EPYC).", "CCSD(T) in a triple-zeta basis, and MP2 in that and a quadruple-zeta one, in PySCF (5 atoms): 63 s on 4 vCPUs (AMD EPYC).", "CCSD(T) in a triple-zeta basis, and MP2 in that and a quadruple-zeta one, in PySCF, 3 runs (4 to 5 atoms): 106 to 289 s each on 8 vCPUs (AMD EPYC)."]}